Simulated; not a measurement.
{"reaction": "Rh(EtCp)(CO)2 + CH3CH2OH → Rh(CH3CH2O)(CO)2 + EtCpH", "what": "Protolysis in the gas: the CH3CH2O of CH3CH2OH takes the place of EtCp on Rh, and that leaves with its H.", "abbreviations": {"EtCpH": "1-ethylcyclopentadiene, C7H10", "EtCp": "ethylcyclopentadienyl, C7H9"}, "about": "One reaction of two uncharged molecules in the gas. The first is a precursor for atomic layer or chemical vapour deposition, a fragment of one or the product of its earlier exchanges, and the other a co-reactant, etchant, by-product or radical that it may meet. Such reactions run where doses overlap, and are only analogues of those on a surface. The reaction was listed by rule, so the same pair may react faster in another way, and its molecules may never have been made. Each is taken as a monomer, though some, such as BH3 and many of Al's, dimerise. Formulas show which atoms are joined, and no multiple bonds.", "method": {"program": "PySCF 2.15.1, in Gaussian basis sets with density fitting. Elements beyond Kr have scalar-relativistic core potentials, and lighter ones no relativity.", "search": "The learned potential OrbMol-v2 searched each molecule's shapes, conformers and spins. It sought the path from random guesses with the bonds half made, and by drawing the free molecules together, and followed each saddle down on both sides. Isomers of one complex are taken to interconvert freely.", "structures": "The lowest few forms of each molecule and the lowest path's saddles were relaxed in ωB97X-D3(BJ), in def2-TZVP with def2-SVP on C and H. So were that path's intermediates, and the reactants' complex and the deepest one where the potential binds them by over 34 kJ/mol, in one whole spin. That functional also gave the harmonic vibrations (by finite differences), the dipoles, the Mayer bond orders and the Hirshfeld charges, whose free atoms are spherical, spin-restricted Hartree–Fock ones.", "energies": "Single points on those structures in def2-TZVPD, with no counterpoise correction. ωB97M-V is the main method, and each molecule has the spin that is lowest in it. Open shells are unrestricted, and so is a singlet saddle, pair's complex or molecule with a partly filled d shell, where ωB97X-D3(BJ) finds that lower. Those states were tested for stability only in that functional, from which the others start. The d⁰ molecules of Cr, Ru and Os were tested too, unless a doubt says otherwise, but are taken as open shells only where all four functionals prefer that by 8 kJ/mol or more, since exact exchange favours it. Other singlet molecules are restricted and untested. r²SCAN has no exact exchange, and usually puts barriers too low. Spin–orbit coupling is left out, but for the levels of free O, OH and halogen atoms, which are from separate first-order PBE0 runs in our DFT code.", "thermal_terms": "Ideal gases at 1 bar, of rigid rotors with unscaled harmonic vibrations, each in one conformer. The entropy of modes under about 100 cm⁻¹ is damped by Grimme's formula. All the methods share these terms.", "rates": "Transition-state theory from the free reactants over each saddle, with Eckart's tunnelling. That is in series with their meeting, as hard spheres 5 Å across, and with the products' parting, by detailed balance with such a meeting (or for a single product, with its falling apart at kT/h). They're forward rates, in the limit of high pressure, with any complex in a steady state. An error of 10 kJ/mol changes one eightfold at 300 °C. The shared entropies' error can be tenfold too, and isn't in the spread."}, "known_errors": ["Against measurements on small molecules, ωB97M-V missed three of our five marks. Its reaction enthalpies are off by 7 kJ/mol on average (8%) in 27 cases with no transition metal, which passed, and by 20 (24%) in 14 with one, which missed. Its 16 rates of abstraction are off threefold on average, which passed. Its 12 other rates are off twentyfold, and their changes between like cases by 106%, which missed. The worst are its only two of transition metals: Ti(NMe2)4 with NH3 is ten million times too slow, for no known reason, and Fe(CO)4 with H2, which changes spin, 20,000 times too fast. Its 20 activation energies are off by 7 kJ/mol (42%), which missed. In that order CCSD(T), which lacks that Ti case, is off by 6%, 16%, elevenfold, eightfold and 21%. Four more cases have no calculated rate. Nearly all the rates are of silanes and germanes, and none is of Mo, W, Ru, Rh or Ir, nor of an exchange between centres, a silylation, an addition to an oxo or a transfer of O.", "In 47 random cases with a rate, most of them small, a separate search from other random starts gave one over ten times higher in 1 (2%), by 300,000 times, and over ten times lower in 2.", "DFT refines only the potential's lowest saddle for a stage, unless that fails. "], "molecules": {"Rh(EtCp)(CO)2": {"spin": "singlet", "reacting_bonds": ["Rh–C 2.22 Å, order 0.40; summed over that group's 5 donor atoms, 1.67"], "charges_e": ["Rh +0.21"], "dipole_D": 2.66, "symmetry_number": 1}, "CH3CH2OH": {"spin": "singlet", "reacting_bonds": ["H–O 0.96 Å, order 0.98"], "dipole_D": 1.66, "symmetry_number": 1}, "Rh(CH3CH2O)(CO)2": {"spin": "singlet", "reacting_bonds": ["Rh–O 1.98 Å, order 0.58"], "charges_e": ["Rh +0.21"], "dipole_D": 2.23, "symmetry_number": 1}, "EtCpH": {"spin": "singlet", "reacting_bonds": ["H–C 1.11 Å, order 0.92"], "dipole_D": 0.76, "symmetry_number": 1}}, "reaction_enthalpy_at_298_K_kJ_mol": {"ωB97M-V": 151.7, "PW6B95-D3(BJ)": 152.4, "PBE0-D3(BJ)": 150.2, "r²SCAN-D4": 139.8, "range": "12.6 kJ/mol, 8% of their mean size", "signs": "agree"}, "of_which_zero_point_kJ_mol": -6.7, "reaction_entropy_at_298_K_J_mol_K": 12.5, "ωB97M-V_reaction_free_energy_at_1_bar_kJ_mol": {"100 °C": 146.9, "200 °C": 145.5, "300 °C": 144.2, "400 °C": 142.8}, "paths": [{"whole_spin": "singlet", "tries": 276, "path": "The lowest found. A lower one may exist.", "stages": [{"saddle_between": "the reactants' complex and the products' complex, by descents on the potential, whose saddle is like this one", "imaginary_mode_cm-1": "849i", "enthalpy_over_the_free_reactants_at_298_K_kJ_mol": {"ωB97M-V": 99.8, "PW6B95-D3(BJ)": 103.7, "PBE0-D3(BJ)": 88.5, "r²SCAN-D4": 71.0, "range": "32.7 kJ/mol, 36% of their mean size", "signs": "agree"}, "of_which_zero_point_kJ_mol": -8.2, "entropy_at_298_K_J_mol_K": -181.5, "parting": ["Rh–C 2.37 Å, order 0.31; summed over that group's 5 donor atoms, 0.65", "H–O 1.37 Å, order 0.27"], "forming": ["Rh–O 2.03 Å, order 0.46", "H–C 1.27 Å, order 0.61"], "charge_on_the_first_reactants_atoms_e": 0.12, "structure_Å": "Rh 0.00 0.00 0.00; C 1.09 -4.39 -2.97; H 2.14 -4.20 -3.24; H 0.78 -5.34 -3.44; H 0.48 -3.58 -3.40; C 0.91 -4.46 -1.45; H 1.50 -5.30 -1.05; H -0.14 -4.70 -1.21; C 1.30 -3.21 -0.72; C 1.01 -2.97 0.70; H 0.94 -3.78 1.43; C 1.61 -1.69 1.03; H 1.73 -1.28 2.04; C 2.08 -1.12 -0.15; H 2.77 -0.27 -0.21; C 1.88 -2.07 -1.24; H 2.14 -1.89 -2.28; C -1.56 1.01 -0.17; O -2.52 1.62 -0.27; C 1.06 1.52 -0.07; O 1.71 2.45 -0.12; C -2.85 -3.24 -0.52; H -3.46 -3.58 -1.37; H -3.52 -2.93 0.29; H -2.25 -4.09 -0.16; C -1.94 -2.09 -0.93; H -1.29 -2.40 -1.77; H -2.56 -1.25 -1.31; O -1.16 -1.66 0.17; H -0.17 -2.54 0.52"}], "lowest_complexes_found": [{"what": "the products' complex", "enthalpy_over_the_free_reactants_at_298_K_kJ_mol": {"ωB97M-V": 73.7, "PW6B95-D3(BJ)": 78.1, "PBE0-D3(BJ)": 73.1, "r²SCAN-D4": 52.7, "range": "25.4 kJ/mol, 37% of their mean size", "signs": "agree"}, "entropy_at_298_K_J_mol_K": -171.2, "parting": ["Rh–C 2.33 Å, order 0.33; summed over that group's 5 donor atoms, 0.67", "H–O 2.41 Å, order 0.00"], "forming": ["Rh–O 1.96 Å, order 0.56", "H–C 1.10 Å, order 0.89"], "charge_on_the_first_reactants_atoms_e": 0.27}]}], "rates": {"°C": [100, 200, 300, 400], "log10_rate_constant_cm3_per_molecule_and_s": {"ωB97M-V": [-30.4, -26.9, -24.9, -23.5], "PW6B95-D3(BJ)": [-30.7, -27.4, -25.3, -23.8], "PBE0-D3(BJ)": [-29.9, -25.9, -23.9, -22.6], "r²SCAN-D4": [-28.5, -24.4, -22.3, -21.2], "range": [2.2, 3.0, 3.0, 2.6]}, "ωB97M-V_log10_chance_per_collision": [-20.9, -17.5, -15.5, -14.1], "ωB97M-V_limited_at_300_°C_by": "a saddle", "ωB97M-V_tunnelling_factor_at_the_highest_saddle": [1.0, 1.0, 1.0, 1.0]}, "run_times": ["search over shapes, conformers and spins, with the learned potential OrbMol-v2, 4 runs (9 to 21 atoms): 20 to 160 s each on 4 vCPUs (AMD EPYC, Intel Xeon).", "ωB97X-D3(BJ) relaxations and vibrations, and single points in four functionals, in PySCF, 2 runs (13 to 21 atoms): 984 to 4,668 s each on 8 vCPUs (AMD EPYC).", "ωB97X-D3(BJ) relaxations and vibrations, and single points in four functionals, in PySCF, 2 runs (9 to 17 atoms): 112 to 633 s each on 4 vCPUs (AMD EPYC, Intel Xeon).", "search for a reaction's path, with the learned potential OrbMol-v2, 3 runs (30 atoms): 1,398 to 1,600 s each on 16 vCPUs (AMD EPYC).", "ωB97X-D3(BJ) saddle search and vibrations, and single points in four functionals, in PySCF (30 atoms): 6,074 s on 16 vCPUs (AMD EPYC).", "ωB97X-D3(BJ) relaxation of a complex, its vibrations, and single points in four functionals, in PySCF (30 atoms): 6,440 s on 16 vCPUs (AMD EPYC)."]}